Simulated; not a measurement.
{"formula": "CaCrH5", "space_group": "Pnma", "property": "altermagnetism and spin splitting", "method": {"name": "r²SCAN", "program": "dft", "known_error": "Its classing of a given order agreed with a second analysis for all 137 antiferromagnets in our tests, so it is as sure as the calculated order and structure."}, "notes": ["In the calculated order, spins are parallel out to 4.45 Å, and opposed in all of the Cr–Cr pairs at 4.72 Å and in half at 5.09 Å. The real crystal's pattern can be another.", "The remaining notes are on the crystal's structure and ground state.", "r²SCAN can choose the wrong magnetic order, or give one to a crystal that really has none."], "caution": "The crystal's structure or ground state is in some doubt; see the notes after the results.", "values": {"is_altermagnet": false, "largest_spin_moment_within_a_sphere_μB": 2.0, "best_other_order_less_best_altermagnet_meV_per_magnetic_atom": -109}, "structure": {"cell": {"a": 4.446, "b": 4.719, "c": 11.822}, "sites": [["Ca", "4c", 0.2366, 0.25, 0.0985], ["Cr", "4c", 0.221, 0.25, 0.8281], ["H", "4c", 0.4118, 0.25, 0.5924], ["H", "8d", 0.0004, 0.5201, 0.2523], ["H", "8d", 0.1928, 0.4988, 0.4258]], "relaxed_in": "r²SCAN", "starting_structure": "a guess, made by putting other elements into another crystal's structure, and relaxing or resizing it with learned potentials"}, "ground_state": {"method": "r²SCAN", "program": "dft", "energy_above_hull_meV_per_atom": 0, "magnetic_order": "antiferromagnetic"}, "notes_on_the_results": {"notes": ["It isn't an altermagnet, since a translation takes one spin's atoms to the other's, which makes the two spins' bands the same at every k-point. Of the orders that were searched, the best altermagnet lies 109 meV per Cr higher. That compares the best order of each sort on the structure and k-points of the search's rougher runs, and so leaves out what each gains by relaxing.", "The remaining notes are on the crystal's structure and ground state.", "Calculated moments can open a gap as narrow as this crystal's in one that is really a metal, as r²SCAN's do in TaSe₂, though a real gap may also be wider."]}}